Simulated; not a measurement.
{"series": "Adsorption of O on α-Al₂O₃(0001), beyond DFT", "what_changes": "how the surface is ended", "about": "These values are gathered from the members' own records, and the series may have further members that aren't given here. A pair of members is compared in the methods that have both. The methods disagree on it if two put it in opposite orders, each by more than any stated margin, and it's otherwise too close to tell if one is within that margin. Signs are counted likewise. A percentage is null where the mean size is within the margin. Agreement between methods doesn't show that they're right.", "quantities": [{"quantity": "adsorption energy, in eV", "methods_and_checks": ["Plane-wave PAW DFT, with one adsorbate in a periodic slab's cell. A learned potential proposed the poses, r²SCAN+rVV10 relaxed the best, and the other functionals took its lowest structure, which they relaxed again on metals and left as it was elsewhere, so another form may be lower in them. Each value is for the lowest structure found in which the adsorbate stays whole, counted from the clean slab and the free adsorbate, and is negative for binding. A member that reacted in every start, or in effect in its lowest structure, is missing. Reactions weren't searched for and no barrier was calculated, so a member with no remark on a lower product may be only metastable too. Members can also differ in their cell, as each one's coverage shows, and unlike surfaces in their slab's thickness and in how fully they're ended. The methods beyond DFT are single points on r²SCAN+rVV10's structures. The RPA takes the whole slab and PBEsol's orbitals, and rSE adds renormalised single excitations. A CCSD(T)-corrected value is RPA+rSE's on the slab, or failing that r²SCAN+rVV10's, plus CCSD(T)'s difference from it on a capped cluster."], "members": [{"member": "bare α-Al₂O₃(0001)", "note": "0.7 per nm²; O bonded to the surface's Al at 1.77 Å; in r²SCAN+rVV10 its class is unchecked against measurements; in RPA+rSE its class is unchecked against measurements", "RPA+rSE": -1.95, "RPA": -1.72, "r²SCAN+rVV10": -2.04, "rev-vdW-DF2": -2.38, "RPBE-D3": -2.05, "HSE06-D3": -1.78, "ωB97M-V": -1.9}, {"member": "hydroxylated α-Al₂O₃(0001), with 15.3 bridging OH per nm²", "note": "0.7 per nm²; O bonded to the surface's O at 1.48 Å, hydrogen-bonded; in r²SCAN+rVV10 its class is unchecked against measurements; in RPA+rSE its class is unchecked against measurements", "RPA+rSE": -1.12, "RPA": -0.78, "r²SCAN+rVV10": -1.16, "rev-vdW-DF2": -1.59, "RPBE-D3": -1.23, "HSE06-D3": -1.0, "ωB97M-V": -1.08}], "agreement": {"margin": 0.05, "all methods": {"on_each_member's_sign": {"agree": 2, "disagree": 0}, "on_each_pair's_order": {"agree": 1, "disagree": 0}}, "RPA against RPA+rSE": {"on_each_member's_sign": {"agree": 2, "disagree": 0}, "on_each_pair's_order": {"agree": 1, "disagree": 0}, "mean_difference": 0.285, "mean_absolute_difference_as_percent_of_the_mean_size": 18.6, "mean_absolute_difference_in_changes_between_members_as_percent_of_their_mean_size": 13.3}, "r²SCAN+rVV10 against RPA+rSE": {"on_each_member's_sign": {"agree": 2, "disagree": 0}, "on_each_pair's_order": {"agree": 1, "disagree": 0}, "mean_difference": -0.065, "mean_absolute_difference_as_percent_of_the_mean_size": 4.2, "mean_absolute_difference_in_changes_between_members_as_percent_of_their_mean_size": 6.0}, "rev-vdW-DF2 against RPA+rSE": {"on_each_member's_sign": {"agree": 2, "disagree": 0}, "on_each_pair's_order": {"agree": 1, "disagree": 0}, "mean_difference": -0.45, "mean_absolute_difference_as_percent_of_the_mean_size": 29.3, "mean_absolute_difference_in_changes_between_members_as_percent_of_their_mean_size": 4.8}, "RPBE-D3 against RPA+rSE": {"on_each_member's_sign": {"agree": 2, "disagree": 0}, "on_each_pair's_order": {"agree": 1, "disagree": 0}, "mean_difference": -0.105, "mean_absolute_difference_as_percent_of_the_mean_size": 6.8, "mean_absolute_difference_in_changes_between_members_as_percent_of_their_mean_size": 1.2}, "HSE06-D3 against RPA+rSE": {"on_each_member's_sign": {"agree": 2, "disagree": 0}, "on_each_pair's_order": {"agree": 1, "disagree": 0}, "mean_difference": 0.145, "mean_absolute_difference_as_percent_of_the_mean_size": 9.4, "mean_absolute_difference_in_changes_between_members_as_percent_of_their_mean_size": 6.0}, "ωB97M-V against RPA+rSE": {"on_each_member's_sign": {"agree": 2, "disagree": 0}, "on_each_pair's_order": {"agree": 1, "disagree": 0}, "mean_difference": 0.045, "mean_absolute_difference_as_percent_of_the_mean_size": 2.9, "mean_absolute_difference_in_changes_between_members_as_percent_of_their_mean_size": 1.2}}}]}